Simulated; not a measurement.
{"material": "P4₂/mnm MgF₂(110) on Fddd BaAu₂P₄(011)", "family": "junctions of semiconductors and insulators", "design": {"substrate": "BaAu2P4", "film": "MgF2", "fit": 1}, "method": "One abrupt interface between two stoichiometric slabs in vacuum, at 0 K, with the film strained to the substrate. Indices are on the axes of each space group's standard setting. Each crystal was relaxed beforehand in r²SCAN+rVV10 in VASP. The learned potential PET-MAD ranked its faces and endings, and with D3 chose the arrangement, and but for magnetic metals and some other magnets set the film's thinning and inner displacements and each slab's far face, which DFT holds as they are. r²SCAN+rVV10 in our DFT code (PAW, 480 eV, dipole correction) relaxed up to 6 Å on each side of the interface, and the same atoms of each slab alone, for up to three pairs of endings. The values are those of the pair with the highest work of separation less the cost of its two cuts, which is the potential's less what the bare slabs gain in DFT. Band edges are those of the unstrained bulk crystals in HSE06, plus any spin–orbit shift from r²SCAN in VASP, lined up by the atoms' potentials in each slab's middle, and followed to the interface along any field there.", "check_against_measurements": {"summary": "The valence offsets were compared with published measurements on 103 pairs, whatever face was measured, and the conduction offsets on 40, many of them derived from measured gaps. They were 0.91 and 0.93 eV off (root mean square). Half of the valence offsets were within 0.38 eV, but 19 missed by over 1 eV, and the worst by 3.9 eV. Sorted afterwards, those with a face that is said to be made neutral by a partly filled plane, or with a warning of a field, did no better than predicting no change, and those with a gap of over 6 eV were about 1.2 eV off. The work and the dipole are unchecked. About a fifth of the library was added after this comparison: most of its magnets, ordered alloys and semimetals, every crystal of over 24 atoms, and those with Pr, Nd or a noble gas.", "properties": {"valence offset": {"bar": "missed, with a mean error in a change of 0.92 eV, against a bar of 0.35 and 1.76 for predicting no change", "least_change_taken_as_resolved": "0.95 eV"}, "conduction offset": {"bar": "missed, with a mean error in a change of 0.70 eV, against a bar of 0.35 and 1.42 for predicting no change", "least_change_taken_as_resolved": "0.95 eV"}}}, "known_limit": "Our DFT code often warns that a k-mesh, which is shifted off Γ, lacks the crystal's symmetry. For 107 bulk crystals with that warning, the HSE06 gaps were within 0.1 eV of VASP's. Its effect on the slabs is untested.", "warnings": ["Nothing tests how far the two crystals would react in time, or whether this interface could be grown. Other faces, endings or oxygen contents can give very different values."], "caution": "Some of these results are doubtful; see the notes after them.", "substrate": {"formula": "BaAu2P4", "space_group": "Fddd", "lattice_lengths_A": [6.518, 8.895, 21.862], "face": "(011)", "cells_in_the_ending": 1, "outer_planes_before_relaxing": "Au₂P₂, P₂ at 1.3 Å, Ba₂ at 1.6 Å, P₂ at 1.9 Å", "on_the_relaxed_bare_face": "each element's outermost atom lies at a depth of 0.0 Å for P, 0.3 Å for Au and 1.6 Å for Ba", "hse06_gap_eV": 0.77, "r2scan_rvv10_gap_without_spin_orbit_coupling_eV": 0.48, "spin_orbit_coupling_included": true, "bare_ionisation_energy_eV": 5.05, "bare_electron_affinity_eV": 4.29}, "film": {"formula": "MgF2", "space_group": "P4_2/mnm", "lattice_lengths_A": [4.586, 4.586, 3.027], "face": "(110)", "cells_in_the_ending": 1, "outer_planes_before_relaxing": "F, Mg₂F₂ at 1.3 Å, F at 2.6 Å", "on_the_relaxed_bare_face": "each element's outermost atom lies at a depth of 0.0 Å for F and 1.2 Å for Mg", "note": "The lattice lengths are the unstrained crystal's, and the bare levels the strained film's.", "hse06_gap_eV": 9.63, "r2scan_rvv10_gap_without_spin_orbit_coupling_eV": 8.14, "spin_orbit_coupling_included": false, "bare_ionisation_energy_eV": 11.55, "bare_electron_affinity_eV": 1.92}, "fit": "4 cells of MgF₂(110) on 1 of BaAu₂P₄(011), with [1-10] along [100], in 76.9 Å² and 228 atoms; the film is strained by +0.5% and −2.5% in the plane and +0.9% along its normal", "values": {"valence_offset_eV": -6.29, "conduction_offset_eV": 2.57, "work_of_separation_J_per_m2": 0.54, "shortest_distance_across_A": 2.46, "interface_dipole_eV": 0.21, "alignment": "straddling (type I), with the lower conduction edge in BaAu₂P₄ and the higher valence edge in BaAu₂P₄"}, "standard_errors": {}, "definitions": {"valence_offset_eV": "The film's valence edge less the substrate's.", "conduction_offset_eV": "The film's conduction edge less the substrate's.", "work_of_separation_J_per_m2": "The energy to part the interface into two relaxed slabs, with the film still strained.", "shortest_distance_across_A": "The shortest distance between an atom of the substrate and one of the film.", "interface_dipole_eV": "How far joining raises the film's levels against the substrate's, from where a common vacuum level puts them."}, "search": ["the learned potential PET-MAD, with D3's dispersion, relaxed 32 placings, and has a work of separation of 0.54 J/m² for this one", "BaAu₂P₄ ends, before relaxing and in one cell of its face, in Au₂P₂, P₂ at 1.3 Å, Ba₂ at 1.6 Å, P₂ at 1.9 Å", "MgF₂ ends, before relaxing and in one cell of its face, in F, Mg₂F₂ at 1.3 Å, F at 2.6 Å"], "other_endings": [], "bonding": "shortest distance across 2.46 Å (F–P, the film's atom first); contacts within 1.17 times their covalent radii and 0.7 Å of both atoms' shortest: F–Ba 2.6 per nm² at 2.58–2.84 Å, Mg–P 1.3 per nm² at 2.72 Å", "structure": {"cell_A": [[6.518, 0.0, 0.0], [0.0, 11.801, 0.0], [0.0, 0.0, 57.6]], "symbols": "P P Au Au P P Ba Ba P P Au Au P P P P Au Au P P Ba Ba P P Au Au P P P P Au Au P P Ba Ba P P Au Au P P P P Au Au P P Ba Ba P P Au Au P P P P Au Au P P Ba Ba P P Au Au P P P P Au Au P P Ba Ba P P Au Au P P F Mg Mg F F F F Mg Mg F F F F Mg Mg F F F F Mg Mg F F F F Mg Mg F F F F Mg Mg F F F F Mg Mg F F F F Mg Mg F F F F Mg Mg F F F F Mg Mg F F F F Mg Mg F F F F Mg Mg F F F F Mg Mg F F F F Mg Mg F F F F Mg Mg F F F F Mg Mg F F F F Mg Mg F F F F Mg Mg F F F F Mg Mg F F F F Mg Mg F F F F Mg Mg F F F F Mg Mg F F F F Mg Mg F F F F Mg Mg F F F", "substrate_atoms": 84, "positions_from_the_learned_potential_A": [[2.77, 2.23, 6.53], [5.36, 8.13, 6.56], [3.52, 6.73, 6.84], [4.62, 0.84, 6.84], [0.16, 11.74, 7.64], [1.46, 5.84, 7.64], [5.12, 4.1, 8.07], [3.01, 10.01, 8.06], [1.22, 1.88, 8.01], [0.42, 7.78, 8.02], [5.0, 7.4, 9.34], [3.14, 1.5, 9.35], [6.05, 11.2, 9.67], [2.1, 5.3, 9.67], [5.17, 1.25, 10.54], [2.98, 7.15, 10.54], [0.03, 5.11, 10.83], [1.6, 11.01, 10.84], [3.66, 10.35, 11.87], [4.49, 4.45, 11.87], [1.63, 2.48, 12.17], [0.0, 8.38, 12.17], [4.49, 0.51, 12.48], [3.66, 6.41, 12.48], [1.63, 5.79, 13.52], [0.0, 11.69, 13.52], [2.86, 9.58, 13.77], [5.28, 3.68, 13.77], [2.03, 11.4, 14.7], [6.12, 5.5, 14.7], [3.26, 3.39, 14.95], [4.89, 9.29, 14.95], [0.4, 8.67, 15.99], [1.23, 2.77, 15.99], [4.89, 0.8, 16.29], [3.26, 6.7, 16.29], [1.23, 10.63, 16.6], [0.4, 4.73, 16.6], [4.89, 4.11, 17.64], [3.26, 10.01, 17.64], [6.12, 7.9, 17.89], [2.03, 2.0, 17.89], [5.28, 9.73, 18.82], [2.86, 3.83, 18.82], [6.52, 1.72, 19.07], [1.63, 7.62, 19.07], [3.66, 7.0, 20.11], [4.49, 1.1, 20.11], [1.63, 10.93, 20.41], [0.0, 5.03, 20.41], [4.49, 8.96, 20.72], [3.66, 3.06, 20.72], [1.63, 2.44, 21.76], [0.0, 8.34, 21.76], [2.86, 6.23, 22.01], [5.28, 0.33, 22.01], [2.03, 8.05, 22.94], [6.12, 2.15, 22.94], [3.26, 0.04, 23.19], [4.89, 5.94, 23.19], [0.4, 5.32, 24.23], [1.23, 11.22, 24.23], [4.89, 9.25, 24.53], [3.26, 3.35, 24.53], [1.23, 7.28, 24.84], [0.4, 1.38, 24.84], [4.84, 0.7, 25.79], [3.2, 6.64, 26.0], [6.25, 4.62, 26.19], [1.93, 10.37, 26.12], [5.32, 6.47, 27.03], [2.85, 0.39, 26.99], [6.47, 10.09, 27.37], [1.78, 4.41, 27.37], [3.78, 3.95, 28.64], [4.72, 9.84, 28.93], [2.22, 7.76, 29.9], [6.31, 1.57, 28.51], [4.77, 5.9, 29.08], [3.52, 11.75, 29.01], [1.49, 11.0, 29.94], [0.27, 4.96, 29.85], [2.08, 3.49, 29.84], [6.05, 9.98, 30.68], [6.18, 0.21, 51.07], [2.93, 0.21, 49.63], [6.18, 1.69, 49.89], [1.69, 1.69, 49.85], [4.16, 1.69, 49.85], [6.18, 0.21, 48.48], [2.93, 0.21, 47.72], [6.18, 0.21, 46.49], [2.92, 1.69, 46.41], [4.88, 1.68, 46.45], [0.96, 1.68, 46.45], [2.92, 0.21, 45.14], [6.18, 0.21, 44.47], [2.93, 0.21, 43.17], [6.18, 1.69, 43.17], [1.63, 1.69, 43.17], [4.22, 1.68, 43.17], [6.18, 0.21, 41.87], [2.92, 0.21, 41.2], [6.18, 0.21, 39.9], [2.92, 1.69, 39.9], [4.89, 1.69, 39.9], [0.96, 1.68, 39.9], [2.92, 0.21, 38.6], [6.18, 0.21, 37.93], [2.92, 0.22, 36.62], [6.19, 1.68, 36.67], [1.63, 1.7, 36.63], [4.23, 1.69, 36.59], [6.22, 0.25, 35.33], [2.86, 0.26, 34.65], [6.15, 0.18, 33.4], [2.91, 1.67, 33.25], [4.93, 1.7, 33.25], [0.89, 1.69, 33.13], [3.0, 0.18, 32.1], [6.18, 3.16, 51.07], [2.93, 3.16, 49.63], [6.18, 4.64, 49.89], [1.69, 4.64, 49.85], [4.16, 4.64, 49.85], [6.18, 3.16, 48.48], [2.93, 3.16, 47.72], [6.18, 3.16, 46.49], [2.92, 4.64, 46.41], [4.88, 4.63, 46.45], [0.96, 4.63, 46.45], [2.92, 3.16, 45.14], [6.18, 3.16, 44.47], [2.93, 3.16, 43.17], [6.18, 4.64, 43.17], [1.63, 4.64, 43.17], [4.22, 4.63, 43.17], [6.18, 3.16, 41.87], [2.92, 3.16, 41.2], [6.18, 3.16, 39.9], [2.92, 4.64, 39.9], [4.89, 4.64, 39.9], [0.96, 4.63, 39.9], [2.92, 3.16, 38.6], [6.18, 3.16, 37.93], [2.93, 3.16, 36.61], [6.19, 4.64, 36.68], [1.63, 4.64, 36.61], [4.23, 4.63, 36.59], [6.19, 3.17, 35.34], [2.9, 3.17, 34.59], [6.18, 3.16, 33.44], [2.92, 4.65, 33.22], [4.94, 4.65, 33.2], [0.92, 4.64, 33.21], [3.0, 3.16, 32.04], [6.18, 6.11, 51.07], [2.93, 6.11, 49.63], [6.18, 7.59, 49.89], [1.69, 7.59, 49.85], [4.16, 7.59, 49.85], [6.18, 6.11, 48.48], [2.93, 6.11, 47.72], [6.18, 6.11, 46.49], [2.92, 7.59, 46.41], [4.88, 7.58, 46.45], [0.96, 7.58, 46.45], [2.92, 6.11, 45.14], [6.18, 6.11, 44.47], [2.93, 6.11, 43.17], [6.18, 7.59, 43.17], [1.63, 7.59, 43.17], [4.22, 7.58, 43.17], [6.18, 6.11, 41.87], [2.92, 6.11, 41.2], [6.18, 6.11, 39.9], [2.92, 7.59, 39.9], [4.89, 7.59, 39.9], [0.96, 7.58, 39.9], [2.92, 6.11, 38.6], [6.18, 6.11, 37.93], [2.93, 6.1, 36.63], [6.19, 7.6, 36.65], [1.63, 7.57, 36.61], [4.22, 7.58, 36.59], [6.19, 6.09, 35.34], [2.91, 6.08, 34.61], [6.18, 6.12, 33.44], [2.92, 7.59, 33.38], [4.9, 7.55, 33.25], [0.9, 7.58, 33.17], [2.88, 6.21, 32.0], [6.18, 9.06, 51.07], [2.93, 9.06, 49.63], [6.18, 10.54, 49.89], [1.69, 10.54, 49.85], [4.16, 10.54, 49.85], [6.18, 9.06, 48.48], [2.93, 9.06, 47.72], [6.18, 9.06, 46.49], [2.92, 10.54, 46.41], [4.88, 10.54, 46.45], [0.96, 10.54, 46.45], [2.92, 9.06, 45.14], [6.18, 9.06, 44.47], [2.93, 9.06, 43.17], [6.18, 10.54, 43.17], [1.63, 10.54, 43.17], [4.22, 10.53, 43.17], [6.18, 9.06, 41.87], [2.92, 9.06, 41.2], [6.18, 9.06, 39.9], [2.92, 10.54, 39.9], [4.89, 10.54, 39.9], [0.96, 10.53, 39.9], [2.92, 9.06, 38.6], [6.18, 9.06, 37.93], [2.92, 9.06, 36.63], [6.18, 10.53, 36.61], [1.62, 10.53, 36.62], [4.22, 10.54, 36.59], [6.21, 9.02, 35.29], [2.88, 9.05, 34.65], [6.12, 9.1, 33.26], [2.91, 10.55, 33.33], [4.85, 10.55, 33.55], [0.93, 10.54, 33.35], [2.91, 9.02, 32.06]], "relaxed_positions_A": [[2.77, 2.23, 6.53], [5.36, 8.13, 6.56], [3.52, 6.73, 6.84], [4.62, 0.84, 6.84], [0.16, 11.74, 7.64], [1.46, 5.84, 7.64], [5.12, 4.1, 8.07], [3.01, 10.01, 8.06], [1.22, 1.88, 8.01], [0.42, 7.78, 8.02], [5.0, 7.4, 9.34], [3.14, 1.5, 9.35], [6.05, 11.2, 9.67], [2.1, 5.3, 9.67], [5.17, 1.25, 10.54], [2.98, 7.15, 10.54], [0.03, 5.11, 10.83], [1.6, 11.01, 10.84], [3.66, 10.35, 11.87], [4.49, 4.45, 11.87], [1.63, 2.48, 12.17], [0.0, 8.38, 12.17], [4.49, 0.51, 12.48], [3.66, 6.41, 12.48], [1.63, 5.79, 13.52], [0.0, 11.69, 13.52], [2.86, 9.58, 13.77], [5.28, 3.68, 13.77], [2.03, 11.4, 14.7], [6.12, 5.5, 14.7], [3.26, 3.39, 14.95], [4.89, 9.29, 14.95], [0.4, 8.67, 15.99], [1.23, 2.77, 15.99], [4.89, 0.8, 16.29], [3.26, 6.7, 16.29], [1.23, 10.63, 16.6], [0.4, 4.73, 16.6], [4.89, 4.11, 17.64], [3.26, 10.01, 17.64], [6.12, 7.9, 17.89], [2.03, 2.0, 17.89], [5.28, 9.73, 18.82], [2.86, 3.83, 18.82], [6.52, 1.72, 19.07], [1.63, 7.62, 19.07], [3.66, 7.0, 20.11], [4.49, 1.1, 20.11], [1.63, 10.93, 20.41], [0.0, 5.03, 20.41], [4.49, 8.96, 20.72], [3.66, 3.06, 20.72], [1.63, 2.44, 21.76], [0.0, 8.34, 21.76], [2.86, 6.23, 22.01], [5.28, 0.33, 22.01], [2.03, 8.05, 22.94], [6.12, 2.15, 22.94], [3.26, 0.04, 23.19], [4.89, 5.94, 23.19], [0.4, 5.32, 24.23], [1.23, 11.22, 24.23], [4.89, 9.25, 24.53], [3.26, 3.35, 24.53], [1.23, 7.28, 24.84], [0.4, 1.38, 24.84], [4.83, 0.7, 25.74], [3.2, 6.64, 25.99], [6.25, 4.64, 26.21], [1.96, 10.4, 26.15], [5.31, 6.52, 27.04], [2.83, 0.48, 26.97], [6.48, 10.19, 27.42], [1.81, 4.55, 27.38], [3.86, 4.07, 28.73], [4.71, 9.99, 28.99], [2.18, 7.98, 29.77], [6.37, 1.63, 28.32], [4.75, 6.07, 29.14], [3.54, 11.93, 29.0], [1.49, 11.19, 29.9], [0.27, 5.16, 29.89], [2.02, 3.62, 29.69], [6.04, 10.25, 30.74], [6.16, 0.23, 51.0], [2.91, 0.23, 49.56], [6.16, 1.7, 49.82], [1.67, 1.7, 49.78], [4.14, 1.7, 49.78], [6.16, 0.22, 48.41], [2.91, 0.22, 47.65], [6.16, 0.22, 46.42], [2.9, 1.7, 46.34], [4.86, 1.7, 46.38], [0.94, 1.7, 46.38], [2.9, 0.22, 45.07], [6.16, 0.22, 44.4], [2.91, 0.23, 43.1], [6.16, 1.7, 43.1], [1.61, 1.7, 43.1], [4.2, 1.7, 43.1], [6.16, 0.22, 41.8], [2.9, 0.22, 41.13], [6.16, 0.23, 39.83], [2.9, 1.7, 39.83], [4.87, 1.7, 39.83], [0.94, 1.7, 39.83], [2.9, 0.22, 38.53], [6.16, 0.22, 37.86], [2.89, 0.24, 36.54], [6.16, 1.69, 36.57], [1.6, 1.72, 36.58], [4.2, 1.71, 36.55], [6.18, 0.28, 35.23], [2.84, 0.3, 34.6], [6.09, 0.18, 33.2], [2.88, 1.7, 33.17], [4.89, 1.74, 33.16], [0.86, 1.71, 33.06], [3.0, 0.19, 32.06], [6.16, 3.18, 51.0], [2.91, 3.18, 49.56], [6.16, 4.65, 49.82], [1.67, 4.65, 49.78], [4.14, 4.65, 49.78], [6.16, 3.17, 48.41], [2.91, 3.17, 47.65], [6.16, 3.17, 46.42], [2.9, 4.65, 46.34], [4.86, 4.65, 46.38], [0.94, 4.65, 46.38], [2.9, 3.17, 45.07], [6.16, 3.17, 44.4], [2.91, 3.18, 43.1], [6.16, 4.65, 43.1], [1.61, 4.65, 43.1], [4.2, 4.65, 43.1], [6.16, 3.17, 41.8], [2.9, 3.17, 41.13], [6.16, 3.18, 39.83], [2.9, 4.65, 39.83], [4.87, 4.65, 39.83], [0.94, 4.65, 39.83], [2.9, 3.17, 38.53], [6.16, 3.17, 37.86], [2.9, 3.18, 36.51], [6.17, 4.65, 36.59], [1.61, 4.65, 36.55], [4.2, 4.65, 36.54], [6.17, 3.19, 35.27], [2.88, 3.21, 34.51], [6.15, 3.17, 33.37], [2.89, 4.69, 33.11], [4.9, 4.66, 33.11], [0.89, 4.66, 33.17], [2.92, 3.19, 31.94], [6.16, 6.13, 51.0], [2.91, 6.13, 49.56], [6.16, 7.6, 49.82], [1.67, 7.6, 49.78], [4.14, 7.6, 49.78], [6.16, 6.13, 48.41], [2.91, 6.12, 47.65], [6.16, 6.12, 46.42], [2.9, 7.6, 46.34], [4.86, 7.6, 46.38], [0.94, 7.6, 46.38], [2.9, 6.13, 45.07], [6.16, 6.12, 44.4], [2.91, 6.13, 43.1], [6.16, 7.6, 43.1], [1.61, 7.6, 43.1], [4.2, 7.6, 43.1], [6.16, 6.13, 41.8], [2.9, 6.12, 41.13], [6.16, 6.13, 39.83], [2.9, 7.6, 39.83], [4.87, 7.6, 39.83], [0.94, 7.6, 39.83], [2.9, 6.13, 38.53], [6.16, 6.12, 37.86], [2.91, 6.12, 36.54], [6.16, 7.61, 36.57], [1.61, 7.58, 36.56], [4.2, 7.59, 36.54], [6.17, 6.11, 35.26], [2.88, 6.1, 34.54], [6.15, 6.14, 33.34], [2.89, 7.61, 33.28], [4.87, 7.58, 33.19], [0.87, 7.6, 33.1], [2.84, 6.24, 31.91], [6.16, 9.08, 51.0], [2.91, 9.08, 49.56], [6.16, 10.55, 49.82], [1.67, 10.55, 49.78], [4.14, 10.55, 49.78], [6.16, 9.08, 48.41], [2.91, 9.07, 47.65], [6.16, 9.08, 46.42], [2.9, 10.55, 46.34], [4.86, 10.55, 46.38], [0.94, 10.55, 46.38], [2.9, 9.08, 45.07], [6.16, 9.08, 44.4], [2.91, 9.08, 43.1], [6.16, 10.55, 43.1], [1.61, 10.55, 43.1], [4.2, 10.55, 43.1], [6.16, 9.08, 41.8], [2.9, 9.08, 41.13], [6.16, 9.08, 39.83], [2.9, 10.55, 39.83], [4.87, 10.55, 39.83], [0.94, 10.55, 39.83], [2.9, 9.08, 38.53], [6.16, 9.08, 37.86], [2.9, 9.08, 36.56], [6.16, 10.55, 36.5], [1.6, 10.55, 36.56], [4.2, 10.55, 36.54], [6.19, 9.02, 35.23], [2.84, 9.04, 34.6], [6.11, 9.12, 33.21], [2.88, 10.57, 33.28], [4.81, 10.54, 33.56], [0.91, 10.56, 33.37], [2.88, 9.06, 32.0]], "largest_force_eV_per_A": 0.042}, "notes_on_the_results": {"warnings": ["Alone, the slab of BaAu₂P₄ has states deep in its gap, as a face that isn't fully reconstructed does. Its bare levels, the dipole and the work may therefore be far from a real surface's, and so may the line-up where the crystals hardly bond.", "The joined cell has next to no gap in r²SCAN, so the offsets depend on how the states there are filled.", "The joined cell has rearranged, moving an atom of P in BaAu₂P₄ by 1.7 Å, and another search could end elsewhere."]}, "run_times": ["structure search with the learned potential PET-MAD and D3 (228 atoms): 435 s on 16 vCPUs (AMD EPYC).", "r²SCAN+rVV10 potentials and edges of a bulk crystal in our DFT code, 2 runs (6 to 14 atoms): 3 to 11 s each on 16 vCPUs (AMD EPYC).", "HSE06 band edges of a bulk crystal in our DFT code, 2 runs (6 to 14 atoms): 5 to 13 s each on 16 vCPUs (AMD EPYC, Intel Xeon).", "r²SCAN+rVV10 relaxation of a slab in our DFT code, 3 runs (84 to 228 atoms): 158 to 2,331 s each on 16 vCPUs (Intel Xeon).", "r²SCAN+rVV10 single point of a slab in our DFT code, 3 runs (84 to 228 atoms): 90 to 357 s each on 16 vCPUs (Intel Xeon)."]}